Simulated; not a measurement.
{"formula": "Ca4Cu4Si3", "space_group": "Cmcm", "property": "plasma frequency and Fermi velocity", "method": {"name": "r²SCAN", "program": "The DFT code and BoltzTraP2 26.3.1", "known_error": "In our tests on 28 metals, its plasma frequencies missed the measured ones by 13% in the median and were mostly too high, most of all in the magnets Fe and FeSn, at 1.7 and 2.6 times the measured."}, "notes": ["BoltzTraP2 interpolated the bands from 11788 irreducible k-points. The sums over the Fermi surface are at 300 K, without spin–orbit coupling. The plasma frequency is Drude's, unscreened. All electrons are taken to have one mean free path λ, which isn't calculated. Correlations that make electrons heavier are left out."], "structure": {"cell": {"a": 4.216, "b": 10.304, "c": 19.915}, "sites": [["Ca", "4a", 0, 0, 0], ["Ca", "4c", 0, 0.2698, 0.25], ["Ca", "8f", 0, 0.4434, 0.6524], ["Cu", "8f", 0, 0.1518, 0.643], ["Cu", "8f", 0, 0.269, 0.5323], ["Si", "4c", 0, 0.9655, 0.25], ["Si", "8f", 0, 0.2825, 0.0887]], "relaxed_in": "r²SCAN", "starting_structure": "a guess, made by putting other elements into another crystal's structure, and relaxing or resizing it with learned potentials"}, "values": {"plasma_frequency_eV": 2.65, "rms_fermi_velocity_1e5_m_per_s": 4.1, "resistivity_times_mean_free_path_1e-16_ohm_m2": 32.2, "lowest_plasma_frequency_eV": 1.76, "highest_plasma_frequency_eV": 3.59, "resistivity_times_mean_free_path_along_best_axis_1e-16_ohm_m2": 20.1, "resistivity_times_mean_free_path_along_worst_axis_1e-16_ohm_m2": 56.9}, "ground_state": {"method": "r²SCAN", "program": "dft", "energy_above_hull_meV_per_atom": 4, "magnetic_order": "none"}, "notes_on_the_results": {"notes": ["The plasma frequency is 3.59 eV along a, 2.24 along c and 1.76 along b, with a root mean square of 2.65. On their own k-mesh, these sums have 0.31 states per eV and atom at the Fermi level.", "The resistivity times λ is 20.1 × 10⁻¹⁶ Ω m² along a, 38.7 along c and 56.9 along b, with a harmonic mean of 32.2."]}, "run_times": {"this_property": ["r²SCAN single point with band energies, 38 runs (22 atoms, 96 k-points): from 24 s (bands at 48 k-points) to 2.0 min (bands at 273 k-points) on 16 vCPUs, summing to 44 min.", "BoltzTraP2, band interpolation and Boltzmann transport, 5 runs (22 atoms): from 3 s (11 bands, 48 irreducible k-points) to 15 s (11 bands, 1,740 irreducible k-points) on 4 vCPUs (AMD EPYC), summing to 31 s.", "BoltzTraP2, band interpolation and Boltzmann transport, 2 runs (22 atoms, 11 bands): 66 s (4,584 irreducible k-points) and 7.3 min (11,788 irreducible k-points) on 32 vCPUs (Intel Xeon).", "Together these used 16 vCPU-hours."]}}